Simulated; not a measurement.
{"formula": "Zr5Sn3Sb", "space_group": "P6_3/mcm", "property": "orbital make-up of the electronic states", "method": {"name": "r²SCAN, with Löwdin's projections of the states", "program": "our DFT code", "known_error": "In our tests on 61 crystals, our DFT code and VASP agreed within 0.05 eV on a centre and 1 point on a share nine times in ten, but another choice of orbitals often changes a share by 10 to 60% of itself, and typically moves a centre by 0.1 eV, or by 0.3 for an early metal's d and 0.7 for a metal's p."}, "notes": ["Our DFT code projects the states on free atoms' orbitals, made orthogonal by Löwdin's method, and our own script averages over energy, so counts and shares are approximate.", "A shell's centre is the mean energy of the middle 80% of its filled states, over all its element's atoms, and its marks are the means around their 10% and 90% points. Its count includes its share of the bonds, so a formally empty shell has one too.", "Energies are from the Fermi level, and states are counted down to −17 eV. A shell may have gaps between its marks, so its centre is a mean and needn't be a level. Weight in a distant band can pull a mark far out, and the centre too.", "Densities of states are of both spins, and are converged to about 5%, except beside narrow peaks and in dips. Those at the Fermi level are averaged over about 0.1 eV, so beside a steep edge they take in its tail.", "The rest of the states lies in shells that aren't named, such as most elements' outer s, or in no orbital, as between the atoms. Most metals' empty p shells aren't projected on, so their neighbours' counts and shares take in part of that weight.", "These states are calculated without spin–orbit coupling, which would split Sb 5p and Sn 5p."], "structure": {"cell": {"a": 8.81, "c": 5.999}, "sites": [["Zr", "4d", "1/3", "2/3", 0], ["Zr", "6g", 0.2789, 0, 0.25], ["Sn", "6g", 0.6104, 0, 0.25], ["Sb", "2b", 0, 0, 0]], "relaxed_in": "r²SCAN", "starting_structure": "a guess, made by putting other elements into another crystal's structure, and relaxing or resizing it with learned potentials"}, "values": {"filled_shells": {"Zr 4d": {"electrons_per_atom": 3.2, "centre_eV": -1.84, "lower_mark_eV": -5.4, "upper_mark_eV": -0.4}, "Sn 5s": {"electrons_per_atom": 1.3, "centre_eV": -7.82, "lower_mark_eV": -8.8, "upper_mark_eV": -5.2}, "Sn 5p": {"electrons_per_atom": 3.0, "centre_eV": -2.62, "lower_mark_eV": -4.8, "upper_mark_eV": -1.1}, "Sb 5s": {"electrons_per_atom": 1.5, "centre_eV": -10.51, "lower_mark_eV": -12.1, "upper_mark_eV": -6.2}, "Sb 5p": {"electrons_per_atom": 3.4, "centre_eV": -3.93, "lower_mark_eV": -7.1, "upper_mark_eV": -1.4}}, "states_at_the_fermi_level_per_eV_per_atom": 0.4, "mean_states_per_eV_per_atom_in_ranges_from_the_fermi_level": {"−1.5 to 0 eV": 0.77, "−0.3 to 0 eV": 0.44, "0 to 0.3 eV": 0.35, "0 to 1.5 eV": 0.57}, "shares_at_the_fermi_level_percent": {"Zr 4d": 84, "Sn 5p": 7, "Sb 5p": 4, "the rest": 4}, "states_at_the_fermi_level_per_eV_per_atom_of_its_element": {"Zr 4d": 0.6, "Sn 5s": 0.004, "Sn 5p": 0.082, "Sb 5s": 0.009, "Sb 5p": 0.15}}, "ground_state": {"method": "r²SCAN", "program": "our DFT code", "energy_above_hull_meV_per_atom": 11, "magnetic_order": "none"}, "notes_on_the_results": {"notes": ["Within 1.5 eV of the Fermi level the density of states, per eV and atom and averaged over about 0.1 eV, is highest (1.01) at −0.60 eV. It stays above half of that from −1.63 to −0.28 eV, which reaches beyond those 1.5 eV. Within 1.5 eV of the Fermi level it is lowest (0.30) at +0.30 eV.", "The remaining notes are on the crystal's structure and ground state.", "The crystal lies 11 meV per atom above another structure of this formula, one from our own calculations in space group Cmcm."]}, "run_times": {"this_property": ["Our DFT code, r²SCAN single point with density of states (18 atoms, 150 k-points, 891-point k-mesh for the density of states): 35 s on 16 vCPUs (AMD EPYC)."]}}